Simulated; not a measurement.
{"formula": "MnPd8Au2", "space_group": "C2/m", "property": "magnetocrystalline anisotropy and orbital moments", "method": {"name": "r²SCAN with spin–orbit coupling, in the projected form, by second variation, summed by tetrahedra", "program": "dft", "known_error": "On 20 ferromagnetic metals in our tests, given their measured structures and orders, it had the measured easy direction for 16 and the anisotropy constant within a factor of two for 10, but another order can reverse its sign. r²SCAN has no unique form for spins that can tilt. On 60 random magnets with small cells, in the DFT code but with smearing, older PAW data and coarser k-meshes, the spin–orbit part in its multicollinear form, which we trust less, differed from the projected form's by a median of 21%, and had the other sign for 6. In the projected form, second variation came within 10% of self-consistent runs for 56 of the 58 of those that had both."}, "notes": ["The anisotropy field is 2K/M, the magnetic hardness is √(K/μ₀M²), and the bound on the energy product is for a coercivity as large as that field.", "With so heavy an element, second variation can be a third off a self-consistent result.", "The anisotropy is for 0 K, and includes the dipolar energy. We haven't tested the orbital moments against measurements.", "An element's sites are numbered as they come in the structure.", "The remaining notes are on the crystal's structure and ground state.", "r²SCAN can give a metal moments that are too large, or that the real one lacks, and can choose the wrong order."], "structure": {"cell": {"a": 14.225, "b": 3.946, "c": 6.256, "beta": 105.55}, "sites": [["Mn", "2a", 0, 0, 0], ["Pd", "4i", 0.0882, 0, 0.4464], ["Pd", "4i", 0.1787, 0, 0.9097], ["Pd", "4i", 0.3675, 0, 0.8262], ["Pd", "4i", 0.4563, 0, 0.2714], ["Au", "4i", 0.2745, 0, 0.3612]], "relaxed_in": "r²SCAN", "starting_structure": "a guess, made by putting other elements into another crystal's structure, and relaxing or resizing it with learned potentials"}, "values": {"anisotropy_constant_MJ_per_m3": 0.26, "anisotropy_energy_meV_per_magnetic_atom": 0.28, "easy_axis": "[203]", "hard_axis": "b", "direction_is_clear_of_the_k_point_error": true, "anisotropy_field_T": 1.5, "magnetic_hardness_parameter": 1.31, "bound_on_the_energy_product_kJ_per_m3": 38, "spin_magnetisation_T": 0.44, "orbital_moments_μB": {"spins along [203]": {"Mn": 0.017, "Pd1": 0.025, "Pd2": 0.025, "Pd3": 0.027, "Pd4": 0.024, "Au": 0.015}, "spins along [−0.21 0 1]": {"Mn": 0.017, "Pd1": 0.023, "Pd2": 0.031, "Pd3": 0.017, "Pd4": 0.033, "Au": 0.015}}}, "ground_state": {"method": "r²SCAN", "program": "dft", "energy_above_hull_meV_per_atom": 2, "magnetic_order": "ferromagnetic"}, "notes_on_the_results": {"notes": ["Spin–orbit coupling is added to the collinear state by second variation. In r²SCAN the spin moments within atomic spheres are Mn 4.21, Pd1 0.22, Pd2 0.25, Pd3 0.26, Pd4 0.30, Au 0.04 μB.", "The easiest direction is [203]. Spins along [−0.21 0 1] cost 0.275 meV per magnetic atom more, and along b, the hardest, 0.552. The barrier between the first two is K = 0.261 MJ/m³, to within about 0.086 from the k-points and how they are summed.", "In meV per magnetic atom, the energy along [−0.21 0 1] less that along [203] is made of +0.212 from spin–orbit coupling in second variation with smearing, +0.075 from removing the smearing and −0.012 from the dipolar fields between the atoms (without a sample's shape). Half the change in each element's spin–orbit energy is Mn −0.023, Pd +0.153, Au +0.116. That splits what two elements cause together equally between them, and would add up to the first part if second order were exact.", "Orbital moments are means over a site's atoms, projected on orthogonalised (Löwdin) atomic orbitals, in second variation, and positive where parallel to the atom's spin.", "The dipolar part is summed over the spin density of the run without spin–orbit coupling. It leaves out each atom's field on itself, taking an atom to be all the points that lie nearest to it.", "In its projected form, r²SCAN sees the spin density only along the direction that is being tested, so a tilt of the spins away from that direction has no exchange field.", "The finest k-mesh has 1,800 points. The directions' energies are summed on it by tetrahedra, which have no smearing but converge more slowly with the k-mesh. The density, the spin and orbital moments and the elements' shares have a Gaussian smearing of 0.1 eV. The PAW data and the cutoff, of 528 eV, are the defaults of the DFT code."]}, "run_times": {"this_property": ["r²SCAN single point (11 atoms, 225 k-points, spin-polarised): 30 s on 8 vCPUs (Intel Xeon).", "NumPy and SciPy, dipolar sum over the spin density: 5 s on 8 vCPUs (Intel Xeon).", "r²SCAN single point with force-theorem magnetic anisotropy, continued from the converged state (11 atoms, 225 k-points, 1,800-point k-mesh for the non-self-consistent bands, spin-polarised): 5.2 min on 8 vCPUs (Intel Xeon).", "Together these used 46 vCPU-minutes."]}}